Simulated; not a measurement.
{"series": "Ordered monolayers: R = dodecyl; bare Cu(100); 5.26 molecules per nm²", "what_changes": "the head", "about": "These values are gathered from the members' own records, and the series may have further members that aren't given here. A pair of members is compared in the methods that have both. The methods disagree on it if two put it in opposite orders, each by more than any stated margin, and it's otherwise too close to tell if one is within that margin. Signs are counted likewise. A percentage is null where the mean size is within the margin. Agreement between methods doesn't show that they're right.", "quantities": [{"quantity": "the energy of the equation, per molecule, in eV", "members": [{"member": "R–COOH → RCOO* + ½ H₂", "rev-vdW-DF2": -1.87, "r²SCAN+rVV10": -2.16, "optB88-vdW": -2.41, "BEEF-vdW": -1.29}, {"member": "R–C≡CH → RCC* + ½ H₂", "rev-vdW-DF2": -1.97, "r²SCAN+rVV10": -2.28, "optB88-vdW": -2.29, "BEEF-vdW": -1.34}, {"member": "R–OH → RO* + ½ H₂", "rev-vdW-DF2": -1.36, "r²SCAN+rVV10": -1.6, "optB88-vdW": -1.85, "BEEF-vdW": -0.75}, {"member": "R–PO(OH)₂ → RPO₃* + H₂", "note": "This layer is overcrowded: in rev-vdW-DF2 that of 3.94 per nm², at -2.20 eV a molecule, is lower even per area.", "rev-vdW-DF2": -1.26, "r²SCAN+rVV10": -1.72, "optB88-vdW": -1.83, "BEEF-vdW": -0.34}, {"member": "R–PO(OH)₂ → RPO₃H* + ½ H₂", "note": "A proton has passed between the cell's heads, which hold 0 and 2 acidic H, so the equation gives only their average form.", "rev-vdW-DF2": -2.64, "r²SCAN+rVV10": -2.97, "optB88-vdW": -3.2, "BEEF-vdW": -1.9}, {"member": "R–SH → RS* + ½ H₂", "rev-vdW-DF2": -2.33, "r²SCAN+rVV10": -2.64, "optB88-vdW": -2.7, "BEEF-vdW": -1.62}, {"member": "R–SO₃H → RSO₃* + ½ H₂", "rev-vdW-DF2": -2.19, "r²SCAN+rVV10": -2.58, "optB88-vdW": -2.77, "BEEF-vdW": -1.47}], "agreement": {"margin": 0.1, "r²SCAN+rVV10 against rev-vdW-DF2": {"on_each_member's_sign": {"agree": 7, "disagree": 0}, "on_each_pair's_order": {"agree": 18, "disagree": 0, "too_close_to_tell": 3}, "mean_difference": -0.333, "mean_absolute_difference_as_percent_of_the_mean_size": 17.1, "mean_absolute_difference_in_changes_between_members_as_percent_of_their_mean_size": 13.8}, "optB88-vdW against rev-vdW-DF2": {"on_each_member's_sign": {"agree": 7, "disagree": 0}, "on_each_pair's_order": {"agree": 18, "disagree": 0, "too_close_to_tell": 3}, "mean_difference": -0.49, "mean_absolute_difference_as_percent_of_the_mean_size": 25.2, "mean_absolute_difference_in_changes_between_members_as_percent_of_their_mean_size": 19.5}, "BEEF-vdW against rev-vdW-DF2": {"on_each_member's_sign": {"agree": 7, "disagree": 0}, "on_each_pair's_order": {"agree": 19, "disagree": 0, "too_close_to_tell": 2}, "mean_difference": 0.701, "mean_absolute_difference_as_percent_of_the_mean_size": 36.0, "mean_absolute_difference_in_changes_between_members_as_percent_of_their_mean_size": 21.4}}}, {"quantity": "the change of work function, in eV"}]}